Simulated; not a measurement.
{"series": "Adsorption of HfCl4 on the Cl-ended (100) faces of Si and Ge", "what_changes": "the share of Ge", "about": "These values are gathered from the members' own records, and the series may have further members that aren't given here. A pair of members is compared in the methods that have both. The methods disagree on it if two put it in opposite orders, each by more than any stated margin, and it's otherwise too close to tell if one is within that margin. Signs are counted likewise. A percentage is null where the mean size is within the margin. Agreement between methods doesn't show that they're right.", "quantities": [{"quantity": "adsorption energy, in eV", "methods_and_checks": ["Plane-wave PAW DFT, with one adsorbate in a periodic slab's cell. A learned potential proposed the poses, r²SCAN+rVV10 relaxed the best, and the other functionals took its lowest structure, which they relaxed again on metals and left as it was elsewhere, so another form may be lower in them. Each value is for the lowest structure found in which the adsorbate stays whole, counted from the clean slab and the free adsorbate, and is negative for binding. A member that reacted in every start, or in effect in its lowest structure, is missing. Reactions weren't searched for and no barrier was calculated, so a member with no remark on a lower product may be only metastable too. Members can also differ in their cell, as each one's coverage shows, and unlike surfaces in their slab's thickness and in how fully they're ended."], "members": [{"member": "Si(100)-(2×1), with one Cl on each dimer atom", "note": "0.8 per nm²; no bond to the surface; its class is unchecked against measurements", "r²SCAN+rVV10": -0.34, "rev-vdW-DF2": -0.29, "RPBE-D3": -0.29, "HSE06-D3": -0.44, "ωB97M-V": -0.38}, {"member": "Si₀.₅Ge₀.₅(100)-(2×1), with one Cl on each dimer atom", "note": "0.8 per nm²; no bond to the surface; its class is unchecked against measurements", "r²SCAN+rVV10": -0.36, "rev-vdW-DF2": -0.3, "RPBE-D3": -0.29, "HSE06-D3": -0.46, "ωB97M-V": -0.4}, {"member": "Ge(100)-(2×1), with one Cl on each dimer atom", "note": "0.8 per nm²; Hf bonded to the surface's Cl at 2.96 Å, reaching below the outermost atoms; its class is unchecked against measurements", "r²SCAN+rVV10": -0.4, "rev-vdW-DF2": -0.25, "RPBE-D3": -0.03, "HSE06-D3": -0.52, "ωB97M-V": -0.56}], "agreement": {"margin": 0.05, "all methods": {"on_each_member's_sign": {"agree": 2, "disagree": 0, "too_close_to_tell": 1}, "on_each_pair's_order": {"agree": 0, "disagree": 2, "too_close_to_tell": 1}}, "rev-vdW-DF2 against r²SCAN+rVV10": {"on_each_member's_sign": {"agree": 3, "disagree": 0}, "on_each_pair's_order": {"agree": 0, "disagree": 0, "too_close_to_tell": 3}, "mean_difference": 0.0867, "mean_absolute_difference_as_percent_of_the_mean_size": 23.6, "mean_absolute_difference_in_changes_between_members_as_percent_of_their_mean_size": null}, "RPBE-D3 against r²SCAN+rVV10": {"on_each_member's_sign": {"agree": 2, "disagree": 0, "too_close_to_tell": 1}, "on_each_pair's_order": {"agree": 0, "disagree": 1, "too_close_to_tell": 2}, "mean_difference": 0.163, "mean_absolute_difference_as_percent_of_the_mean_size": 44.5, "mean_absolute_difference_in_changes_between_members_as_percent_of_their_mean_size": null}, "HSE06-D3 against r²SCAN+rVV10": {"on_each_member's_sign": {"agree": 3, "disagree": 0}, "on_each_pair's_order": {"agree": 1, "disagree": 0, "too_close_to_tell": 2}, "mean_difference": -0.107, "mean_absolute_difference_as_percent_of_the_mean_size": 29.1, "mean_absolute_difference_in_changes_between_members_as_percent_of_their_mean_size": null}, "ωB97M-V against r²SCAN+rVV10": {"on_each_member's_sign": {"agree": 3, "disagree": 0}, "on_each_pair's_order": {"agree": 1, "disagree": 0, "too_close_to_tell": 2}, "mean_difference": -0.08, "mean_absolute_difference_as_percent_of_the_mean_size": 21.8, "mean_absolute_difference_in_changes_between_members_as_percent_of_their_mean_size": null}}}]}